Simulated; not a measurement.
{"formula": "Y2Ru3PtSi4", "space_group": "P-4m2", "property": "orbital make-up of the electronic states", "method": {"name": "r²SCAN, with Löwdin's projections of the states", "program": "our DFT code", "known_error": "In our tests on 61 crystals, our DFT code and VASP agreed within 0.05 eV on a centre and 1 point on a share nine times in ten, but another choice of orbitals often changes a share by 10 to 60% of itself, and typically moves a centre by 0.1 eV, or by 0.3 for an early metal's d and 0.7 for a metal's p."}, "notes": ["Our DFT code projects the states on free atoms' orbitals, made orthogonal by Löwdin's method, and our own script averages over energy, so counts and shares are approximate.", "A shell's centre is the mean energy of the middle 80% of its filled states, over all its element's atoms, and its marks are the means around their 10% and 90% points. Its count includes its share of the bonds, so a formally empty shell has one too.", "Energies are from the Fermi level, and states are counted down to −12 eV, or −17 for Y 4d and Si 3p. A shell may have gaps between its marks, so its centre is a mean and needn't be a level. Weight in a distant band can pull a mark far out, and the centre too.", "Densities of states are of both spins, and are converged to about 5%, except beside narrow peaks and in dips. Those at the Fermi level are averaged over about 0.1 eV, so beside a steep edge they take in its tail.", "The rest of the states lies in shells that aren't named, such as most elements' outer s, or in no orbital, as between the atoms. Most metals' empty p shells aren't projected on, so their neighbours' counts and shares take in part of that weight.", "The d shell of Y is wide enough to take in part of the neighbours' states, so its weight in the filled states and at the Fermi level can be too high.", "These states are calculated without spin–orbit coupling, which would split Pt 5d."], "values": {"filled_shells": {"Y 4d": {"electrons_per_atom": 2.0, "centre_eV": -2.86, "lower_mark_eV": -7.8, "upper_mark_eV": -0.4}, "Ru 4d": {"electrons_per_atom": 7.5, "centre_eV": -2.63, "lower_mark_eV": -5.3, "upper_mark_eV": -0.8}, "Pt 5d": {"electrons_per_atom": 8.9, "centre_eV": -4.83, "lower_mark_eV": -6.7, "upper_mark_eV": -2.5}, "Si 3p": {"electrons_per_atom": 2.8, "centre_eV": -3.93, "lower_mark_eV": -6.8, "upper_mark_eV": -1.3}}, "states_at_the_fermi_level_per_eV_per_atom": 0.35, "mean_states_per_eV_per_atom_in_ranges_from_the_fermi_level": {"−1.5 to 0 eV": 0.59, "−0.3 to 0 eV": 0.43, "0 to 0.3 eV": 0.32, "0 to 1.5 eV": 0.42}, "shares_at_the_fermi_level_percent": {"Ru 4d": 40, "Y 4d": 26, "Si 3p": 17, "Pt 5d": 3, "the rest": 13}, "states_at_the_fermi_level_per_eV_per_atom_of_its_element": {"Y 4d": 0.46, "Ru 4d": 0.47, "Pt 5d": 0.11, "Si 3p": 0.15}}, "structure": {"cell": {"a": 4.114, "c": 9.775}, "sites": [["Y", "2g", 0, 0.5, 0.2427], ["Ru", "1a", 0, 0, 0], ["Ru", "1b", 0.5, 0.5, 0], ["Ru", "1c", 0.5, 0.5, 0.5], ["Pt", "1d", 0, 0, 0.5], ["Si", "2g", 0, 0.5, 0.6294], ["Si", "2g", 0, 0.5, 0.8827]], "relaxed_in": "r²SCAN", "starting_structure": "a guess, made by putting other elements into another crystal's structure, and relaxing or resizing it with learned potentials"}, "ground_state": {"method": "r²SCAN", "program": "our DFT code", "energy_above_hull_meV_per_atom": 0, "magnetic_order": "none"}, "notes_on_the_results": {"notes": ["Within 1.5 eV of the Fermi level the density of states, per eV and atom and averaged over about 0.1 eV, is highest (0.84) at the lower end of that range. Within 1.5 eV of the Fermi level it is lowest (0.31) at +0.15 eV."]}, "run_times": {"this_property": ["Our DFT code, r²SCAN single point with density of states (10 atoms, 324 k-points, 1,792-point k-mesh for the density of states): 24 s on 16 vCPUs (AMD EPYC)."]}}